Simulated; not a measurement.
{"property": "local vibrational modes of a defect", "host": "monoclinic HfO₂", "formula": "HfO2", "defect": "Si on a site of Hf paired with an interstitial Cu", "symbol": "Si_Hf–Cu_i", "charge": "-1", "space_group_of_the_host": "P2_1/c", "series": ["Local modes of Si on a site of Hf paired with another defect, in monoclinic HfO₂", "Local modes of Si_Hf–Cu_i in monoclinic HfO₂, by charge", "Local modes of Si_Hf–Cu_i(-1) across hosts"], "method": "Every value is calculated by DFT, and not measured, in the plane-wave PAW program VASP 6.6.1, and is in the meta-GGA r²SCAN unless it's under another method's name. The cell has 96 sites, on the lattice of r²SCAN in our DFT code, with one mean-value k-point, a cutoff of 500 eV and the PAW files Cu_GW, Hf_sv_GW, O_GW_new and Si. Its charge has a uniform background, and its forces no correction for that. Each run began with a rough one in PBEsol, from neutral atoms, whose mismatch in charge can set off a BRMIX warning there. The form and spin that it starts from were the lowest at this charge in HSE06, in a search of many sites, shapes and spins in our DFT code, on an earlier build, in which this charge is stable for some Fermi levels. That leaves out states whose carrier spreads into the host's bands. Such a search misses a lower form in about 4% of cases. r²SCAN relaxed that start, and moved the light atom (Si#1) by ±0.02 Å along three axes. The other force constants began as the perfect supercell's in r²SCAN, with guessed springs for new bonds. Those that a local mode needs were then calculated, by further moves along it, until at least 95% of it lay along calculated moves. That analysis is by our own code. To compare methods, the screened hybrid HSE06 and the GGAs PBEsol and RPBE were each set to relax the defect in that cell, and to move it there along the highest of those modes, up to three (only the highest of a degenerate set), allowing for a small change in their shape. All keep that one lattice. Each method's own would change its values. There is no dispersion term, spin–orbit coupling, temperature or zero-point expansion of the lattice.", "lab_check": "For modes of heavier atoms, r²SCAN passed a check against 45 measured lines in semiconductors, with none in an oxide. It found no mode for one. Its harmonic values of the rest were 2.0% off on average and 9% at worst, and its changes between defects in one host were 8% off, with the right sign in 269 of the 270 that were over 3%. HSE06 was about 2% off, and PBEsol and RPBE 3 to 4% too low. Over both H and heavier atoms, 45 isotope shifts were 4.6% off. Most of the measured lines were read in abstracts, reviews and tables, and no mode in a gap of the host's bands was among them.", "known_error": "In 95 defects in oxides, nitrides and other crystals with wide gaps, a cell of about twice this size changed local modes by 0.5% on average and 2.6% at most, but for one that relaxed otherwise. A 2×2×2 k-mesh changed those of about 120 defects by 0.2% on average and 3% at most. Harder PAW files at 950 eV changed 115 defects' modes by 0.5% on average and 7% at most. Moving every atom changed three defects' by at most 0.2%. A mode near a band's edge can count as local in one cell and not in another, and one can be missed if it's weakly localised, above all in a gap, or if it lies mostly on a displaced neighbour. Under 1,000 cm⁻¹ HSE06's values, which come from its forces, are now and then rough. ", "definitions": "A local mode here lies outside the perfect crystal's phonon bands (over 1% above their top, or in a gap and 2.5% clear of them), and has at least 30% of its kinetic energy on the light atoms and their neighbours. The defect's other atoms may have modes of their own, which are given apart, and only where they were calculated and lie over 2% above the bands. The point group is that of the atoms within about 3 Å of the defect, to 0.05 Å. Modes that it makes degenerate are given as one, at their mean, since the cell's shape and its k-points can split them, and can lower the point group too. Wavenumbers are harmonic unless they're called anharmonic, and are for each element's commonest isotope. Whether a mode shows in infrared absorption or Raman scattering isn't calculated. A light atom's force constants and own wavenumbers are with every other atom held, along its three principal axes, and aren't lines of a spectrum. Its quartiles are those of the wavenumbers among which its kinetic energy along that axis is shared once all atoms move. Inside the host's bands these are rough, since they rest mostly on the perfect crystal's force constants, and are no sharp lines. A small v is a vacancy.", "structure_in_r²SCAN": {"shape": "One Cu lies between the sites, with 5 O at 2.03 to 2.42 Å, 1 Si at 2.16 Å and 3 Hf at 2.73 to 2.76 Å. One Si lies 0.67 Å from a 7-fold site of Hf, with 3 O at 1.68 to 1.73 Å and 1 Cu at 2.16 Å. Those two atoms are 2.16 Å apart.", "point_group": "C1", "atoms_Å": {"Si#1": "0.000 0.000 0.000", "O#2": "1.231 -1.145 0.072", "O#3": "0.633 1.272 -0.904", "O#4": "0.222 0.547 1.623", "Cu#5": "-2.107 -0.207 -0.451", "O#6": "1.540 3.035 -2.494"}, "largest_force_left_eV/Å": 0.006}, "electrons_in_r²SCAN": {"net_spin_μB": 0, "least_gap_within_one_spin_at_the_k_point_eV": 1.36, "energies_of_other_net_spins_above_it_unrelaxed_eV": {"2 μB": 1.7}}, "top_of_the_host's_phonon_bands_in_r²SCAN": "820 cm⁻¹, from the force constants of a perfect cell of 144 sites. Those lack the long-range field of the longest longitudinal optical waves, which may lie higher, or in a gap. Without that field a gap among the optical bands can also close, and a mode in it then isn't listed.", "local_modes": [{"r²SCAN_wavenumber_cm⁻¹": 861, "degeneracy": 1, "lies": "5% above the host's phonon bands, but so near them that the longest longitudinal optical waves, which the cell lacks, may reach it", "motion": "It mainly stretches O#2–Si#1.", "shares_of_its_kinetic_energy": {"O#2": 0.61, "Si#1": 0.17, "O#3": 0.06, "O#4": 0.03}, "moves_for_a_longest_of_1": {"Si#1": "-0.37 0.15 -0.03", "O#2": "0.69 -0.72 -0.07", "O#3": "0.15 0.24 -0.15", "O#4": "-0.01 0.11 0.21"}, "changes_of_bonds_with_those_moves": {"Si#1–O#2": 1.37, "Si#1–O#3": 0.33, "Si#1–O#4": 0.26, "Si#1–Cu#5": -0.38}, "isotopes_in_r²SCAN": [{"change": "³⁰Si in place of ²⁸Si at Si#1", "wavenumber_cm⁻¹": 856, "shift_cm⁻¹": -4.8}, {"change": "¹⁸O in place of ¹⁶O at O#2", "no_value": "It then mixes with other modes, or no longer counts as local."}], "by_method_cm⁻¹": {"r²SCAN": 861, "HSE06": 865, "PBEsol": 828, "RPBE": 842}, "methods'_range_as_%_of_their_mean": 4.3}, {"r²SCAN_wavenumber_cm⁻¹": 838, "degeneracy": 1, "lies": "2% above the host's phonon bands, but so near them that the longest longitudinal optical waves, which the cell lacks, may reach it", "motion": "It mainly stretches O#3–Si#1.", "shares_of_its_kinetic_energy": {"O#3": 0.55, "Si#1": 0.18, "O#6": 0.09, "O#2": 0.03}, "moves_for_a_longest_of_1": {"Si#1": "-0.09 -0.36 0.22", "O#2": "-0.15 0.17 0.01", "O#3": "0.45 0.74 -0.50", "O#6": "-0.21 -0.28 0.19"}, "changes_of_bonds_with_those_moves": {"Si#1–O#2": -0.41, "Si#1–O#3": 1.42}, "isotopes_in_r²SCAN": [{"change": "³⁰Si in place of ²⁸Si at Si#1", "wavenumber_cm⁻¹": 833, "shift_cm⁻¹": -4.9}, {"change": "¹⁸O in place of ¹⁶O at O#3", "no_value": "It then mixes with other modes, or no longer counts as local."}], "by_method_cm⁻¹": {"r²SCAN": 838, "HSE06": 838, "PBEsol": 803, "RPBE": 816}, "methods'_range_as_%_of_their_mean": 4.2}], "light_atoms_in_r²SCAN": [{"atom": "Si#1", "neighbours_Å": {"O#2": 1.683, "O#3": 1.684, "O#4": 1.727, "Cu#5": 2.165}, "principal_axes": [{"axis": "-0.86 0.32 -0.40", "force_constant_eV/Å²": 36.5, "own_wavenumber_cm⁻¹": 596, "quartiles_cm⁻¹": [470, 550, 700]}, {"axis": "0.49 0.72 -0.50", "force_constant_eV/Å²": 27.5, "own_wavenumber_cm⁻¹": 517, "quartiles_cm⁻¹": [360, 420, 560]}, {"axis": "-0.13 0.62 0.77", "force_constant_eV/Å²": 22.3, "own_wavenumber_cm⁻¹": 465, "quartiles_cm⁻¹": [320, 360, 610]}]}], "bonds_by_method_Å": {"mean from Si#1 to O#2, O#3 and O#4": {"r²SCAN": 1.698, "HSE06": 1.699, "PBEsol": 1.713, "RPBE": 1.712}}, "host_crystal": {"primitive_cell_Å": ["5.1136 0.0000 -0.0068", "0.0000 5.1816 0.0000", "-0.8647 0.0000 5.2237"], "supercell_matrices": {"96 sites": [[0, 0, -2], [2, 0, 1], [-1, -2, 0]]}}, "run_times": ["r²SCAN relaxation, force constants and local modes, in VASP, in the small cell (97 atoms): 4,977 s on 16 vCPUs (AMD EPYC).", "HSE06 relaxation and displacements, in VASP, in the small cell (97 atoms): 6,394 s on 32 vCPUs (AMD EPYC).", "PBEsol relaxation and displacements, in VASP, in the small cell (97 atoms): 1,041 s on 16 vCPUs (AMD EPYC).", "RPBE relaxation and displacements, in VASP, in the small cell (97 atoms): 1,339 s on 16 vCPUs (AMD EPYC).", "r²SCAN single point at another spin, in VASP, in the small cell (97 atoms): 402 s on 32 vCPUs (AMD EPYC)."]}